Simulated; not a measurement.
{"series": "The cleavage of fcc Cu on (1 1 1), with Sn on Cu sites", "what_changes": "the coverage", "about": "These values are gathered from the members' own records, and the series may have further members that aren't given here. A pair of members is compared in the methods that have both. The methods disagree on it if two put it in opposite orders, each by more than any stated margin, and it's otherwise too close to tell if one is within that margin. Signs are counted likewise. A percentage is null where the mean size is within the margin. Agreement between methods doesn't show that they're right.", "quantities": [{"quantity": "the change in the relaxed work of separation, in eV for each guest", "methods_and_checks": ["The work of separation is the energy to part the crystal at a cut, per unit area, and so is the sum of the two new faces' energies. The rigid one moves the two sides apart with no atom relaxed, and the traction is its slope with the opening. The relaxed work's change for each guest is the guest's energy on the new face less that in the crystal, which is the segregation energy in Rice and Wang's theory of embrittlement. A negative one weakens the crystal. The number of guests is fixed, as in a fast fracture, and every cell is neutral. r²SCAN relaxed a member in VASP 6.6.1 (a patched build), and any other functional is a single point on its structures, strained to its own lattice but for HSE06 and r²SCAN+rVV10. On the cases calculated so far, the main method missed its check against published measurements, most of them taken from abstracts or at second hand: against solutes' measured enthalpies of segregation to elements' surfaces, the sign was right in 63 of 69. The size was off by 85% (0.33 eV) at the median of 30, and typically 1.7 times the measured one, and the order was right in 87% of the pairs whose measurements differ by over 30%."], "members": [{"member": "2.01 per nm²", "r2SCAN": -1.56, "PBEsol": -1.45, "RPBE": -1.19, "r2SCAN+rVV10": -1.56}, {"member": "4.52 per nm²", "r2SCAN": -1.62, "PBEsol": -1.52, "RPBE": -1.26, "r2SCAN+rVV10": -1.62}, {"member": "6.03 per nm²", "r2SCAN": -1.51, "PBEsol": -1.42, "RPBE": -1.18, "r2SCAN+rVV10": -1.51}, {"member": "9.04 per nm²", "note": "The guests by themselves part the crystal by 1.2 Å, so the work is only what is left of it. A work under about 0.02 J/m², or a traction under about 0.5 GPa, is within its error of zero.", "r2SCAN": -1.28, "PBEsol": -1.29, "RPBE": -1.03, "r2SCAN+rVV10": -1.36}, {"member": "18.09 per nm²", "r2SCAN": -0.65, "PBEsol": -0.62, "RPBE": -0.52, "r2SCAN+rVV10": -0.66}], "agreement": {"margin": 0.03, "all methods": {"on_each_member's_sign": {"agree": 5, "disagree": 0}, "on_each_pair's_order": {"agree": 9, "disagree": 0, "too_close_to_tell": 1}}, "PBEsol against r2SCAN": {"on_each_member's_sign": {"agree": 5, "disagree": 0}, "on_each_pair's_order": {"agree": 9, "disagree": 0, "too_close_to_tell": 1}, "mean_difference": 0.064, "mean_absolute_difference_as_percent_of_the_mean_size": 5.1, "mean_absolute_difference_in_changes_between_members_as_percent_of_their_mean_size": 14.0}, "RPBE against r2SCAN": {"on_each_member's_sign": {"agree": 5, "disagree": 0}, "on_each_pair's_order": {"agree": 9, "disagree": 0, "too_close_to_tell": 1}, "mean_difference": 0.288, "mean_absolute_difference_as_percent_of_the_mean_size": 21.8, "mean_absolute_difference_in_changes_between_members_as_percent_of_their_mean_size": 26.6}, "r2SCAN+rVV10 against r2SCAN": {"on_each_member's_sign": {"agree": 5, "disagree": 0}, "on_each_pair's_order": {"agree": 10, "disagree": 0}, "mean_difference": -0.018, "mean_absolute_difference_as_percent_of_the_mean_size": 1.4, "mean_absolute_difference_in_changes_between_members_as_percent_of_their_mean_size": 7.7}}}, {"quantity": "the change in the peak of the rigid traction, in per cent", "methods_and_checks": ["The work of separation is the energy to part the crystal at a cut, per unit area, and so is the sum of the two new faces' energies. The rigid one moves the two sides apart with no atom relaxed, and the traction is its slope with the opening. The relaxed work's change for each guest is the guest's energy on the new face less that in the crystal, which is the segregation energy in Rice and Wang's theory of embrittlement. A negative one weakens the crystal. The number of guests is fixed, as in a fast fracture, and every cell is neutral. r²SCAN relaxed a member in VASP 6.6.1 (a patched build), and any other functional is a single point on its structures, strained to its own lattice but for HSE06 and r²SCAN+rVV10. On the cases calculated so far, the main method missed its check against published measurements, most of them taken from abstracts or at second hand: against solutes' measured enthalpies of segregation to elements' surfaces, the sign was right in 63 of 69. The size was off by 85% (0.33 eV) at the median of 30, and typically 1.7 times the measured one, and the order was right in 87% of the pairs whose measurements differ by over 30%."], "members": [{"member": "2.01 per nm²", "r2SCAN": -9.9, "PBEsol": -9.0, "RPBE": -9.5, "r2SCAN+rVV10": -9.4}, {"member": "4.52 per nm²", "r2SCAN": -25.7, "PBEsol": -22.4, "RPBE": -23.9, "r2SCAN+rVV10": -23.6}, {"member": "6.03 per nm²", "r2SCAN": -36.4, "PBEsol": -32.2, "RPBE": -34.8, "r2SCAN+rVV10": -34.0}, {"member": "9.04 per nm²", "note": "The guests by themselves part the crystal by 1.2 Å, so the work is only what is left of it. A work under about 0.02 J/m², or a traction under about 0.5 GPa, is within its error of zero.", "r2SCAN": -60.4, "PBEsol": -58.1, "RPBE": -60.9, "r2SCAN+rVV10": -57.4}, {"member": "18.09 per nm²", "r2SCAN": -67.0, "PBEsol": -60.4, "RPBE": -63.6, "r2SCAN+rVV10": -62.3}], "agreement": {"margin": 1.0, "all methods": {"on_each_member's_sign": {"agree": 5, "disagree": 0}, "on_each_pair's_order": {"agree": 10, "disagree": 0}}, "PBEsol against r2SCAN": {"on_each_member's_sign": {"agree": 5, "disagree": 0}, "on_each_pair's_order": {"agree": 10, "disagree": 0}, "mean_difference": 3.46, "mean_absolute_difference_as_percent_of_the_mean_size": 8.7, "mean_absolute_difference_in_changes_between_members_as_percent_of_their_mean_size": 8.9}, "RPBE against r2SCAN": {"on_each_member's_sign": {"agree": 5, "disagree": 0}, "on_each_pair's_order": {"agree": 10, "disagree": 0}, "mean_difference": 1.34, "mean_absolute_difference_as_percent_of_the_mean_size": 3.9, "mean_absolute_difference_in_changes_between_members_as_percent_of_their_mean_size": 6.2}, "r2SCAN+rVV10 against r2SCAN": {"on_each_member's_sign": {"agree": 5, "disagree": 0}, "on_each_pair's_order": {"agree": 10, "disagree": 0}, "mean_difference": 2.54, "mean_absolute_difference_as_percent_of_the_mean_size": 6.4, "mean_absolute_difference_in_changes_between_members_as_percent_of_their_mean_size": 6.2}}}]}